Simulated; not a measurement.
{"property": "nucleation of a metal on a surface: a small cluster, flat against heaped", "metal": "Mg", "atoms": 4, "substrate": "α-cristobalite SiO₂(101) with 4.9 single silanols per nm²", "series": ["Mg clusters on α-cristobalite SiO₂(101) with 4.9 single silanols per nm², by the number of atoms", "Clusters of 4 atoms on α-cristobalite SiO₂(101) with 4.9 single silanols per nm², by the metal", "Clusters of 4 Mg atoms, by the substrate"], "slab": "The slab was cut from the bulk crystal, with two sheets of tetrahedra. Its lowest layers are held at the bulk's places, and their cut bonds are capped with H. Its top was annealed with the learned potential PET-MAD-S 1.6, and r²SCAN+rVV10 then chose among several forms. Its cell has 112 atoms.", "method": "Plane-wave PAW DFT, with a dipole correction, a 2×2 k-mesh and 0.03 eV of Gaussian smearing, from which the energies are extrapolated to none. r²SCAN+rVV10 (cutoff 570 eV) chose the structures. PBEsol (510 eV) and rev-vdW-DF2 (510 eV) relaxed those again wherever they give a value, with no wider search. All are on r²SCAN+rVV10's lattice. HSE06+D3(BJ) (510 eV) gives single points on r²SCAN+rVV10's structures. In the DFT code each final energy had a search for lower electronic states with collinear spins, which doesn't try every magnetic order. There is no spin–orbit, zero-point or thermal term, and no vibrations were calculated. The free atom is in each method's lowest state, which needn't be the real atom's.", "search": "The learned potentials PET-MAD-S v1.6.0 and PET-OMat-S v1.0.0 (with D3) and a third one relaxed 490 random, grown and altered starts, and any that split or came within 4.3 Å of its periodic image was dropped. r²SCAN+rVV10 at 450 eV on a 1×1 k-mesh shifted off Γ began to relax 19 of their low structures, and went on with 8, of which 3 had the full settings. A potential also chose some of the relaxations' steps, but every structure here ends on DFT's own forces (at most 0.06 eV/Å, or 0.08 in the other relaxed methods).", "definitions": "A cluster is heaped if an atom sits on top of others, or stands over 1.2 Å above one and clearly further from the slab, so an upright one counts. Any other is called flat, and can be tilted, puckered or even three-dimensional. Either may be a saddle. One under which a bond of the slab has parted counts apart, as reacted. Reactions, alloying and defects weren't searched for. But for their difference, the energies are of the lower of flat and heaped, and a positive binding is a gain.", "known_errors": "This method missed our own marks against measurements. In r²SCAN+rVV10, dimers' binding on metals had a median error of 47% (0.09 eV; always guessing the measured median gives 34%), too strong in 6 of 14, with the right sign in 10 of 11 changes over 0.1 eV. Lone atoms' binding, nearly all on metals, had a median error of 26% (0.53 eV; always guessing the measured median gives 15%), too strong in 21 of 26, with the right sign in 48 of 62 changes over 0.1 eV. Whether the flat cluster of six is the lower gave the observed wetting in 50 of 59 pairs, and wrongly said 'wets' in 9 and 'does not wet' in 0, while guessing that metals alone are wetted gets 50. No nitride, silica or passivated face was among these. A search of twice the effort from another seed, on 25 random pairs of this sort, ended over 0.1 eV lower for 8 of 129 structures and as much higher for 1 (by at most 1.2 eV, or 11% of that one's binding against free atoms). It found 6 forms that the first hadn't, and missed 3. With a denser mesh (and a metal one layer thicker) or a wider sheet, the binding per atom of 12 clusters of four against free atoms moved by at most 0.09 eV (2%). Heaped less flat moved by at most 0.11 eV (10% of its mean size), but for one case whose new search missed the lowest heap, by 2.0 eV.", "doubts": ["Some of these results are doubtful; see the notes after them."], "energies_eV": {"heaped less flat, for the whole cluster (positive if flat is lower)": {"r²SCAN+rVV10": -0.75, "PBEsol": -0.84, "rev-vdW-DF2": -0.52, "HSE06+D3(BJ)": -0.62}, "binding per atom, against lone adatoms": {"r²SCAN+rVV10": 0.49, "PBEsol": 0.46, "rev-vdW-DF2": 0.28, "HSE06+D3(BJ)": 0.32}, "binding of the last atom, against a lone adatom": {"r²SCAN+rVV10": 1.17, "PBEsol": 1.22, "rev-vdW-DF2": 0.71}, "energy per atom over the bulk metal": {"r²SCAN+rVV10": 1.14, "PBEsol": 1.07, "rev-vdW-DF2": 0.92}, "binding per atom, against free atoms": {"r²SCAN+rVV10": 0.68, "PBEsol": 0.64, "rev-vdW-DF2": 0.45, "HSE06+D3(BJ)": 0.63}, "binding against two clusters, of 2 and 2 atoms": {"r²SCAN+rVV10": 1.55, "PBEsol": 1.54, "rev-vdW-DF2": 0.93, "HSE06+D3(BJ)": 1.02}}, "agreement_on_the_sign": {"heaped less flat, for the whole cluster (positive if flat is lower)": "all 4 methods agree", "binding per atom, against lone adatoms": "all 4 methods agree"}, "structures_in_r²SCAN+rVV10": {"surface_cell_ang": [[12.86, 0.0], [-2.05, 12.69]], "flat": {"shape": "planar", "raised_atoms": 0, "distances_between_neighbours_ang": [2.97, 3.17, 3.21, 3.24, 3.28], "each_atom's_nearest_in_the_slab_ang": ["O 2.12", "H 2.83", "O 2.17", "H 2.91, H 3.23"], "heights_over_the_clean_slab's_highest_atom_but_H_ang": [1.81, 1.94, 1.98, 1.92], "largest_move_of_a_slab_atom_but_H_ang": 0.41, "bader_charge_e": 0.48, "atoms'_Hirshfeld_moments_muB": [0.0, 0.0, 0.3, -0.2], "moment_of_the_cell_muB": 0.0, "highest_filled_and_lowest_empty_level_on_the_mesh_from_the_vacuum_eV": [-3.6, -2.64], "binding_within_the_cluster_lifted_off_and_frozen_eV": 0.9, "binding_of_that_frozen_cluster_to_the_slab_eV": 1.07, "distance_to_its_periodic_image_ang": 7.2, "atoms_from_its_middle_ang": ["Mg -1.50 -0.11 -0.10", "Mg 1.46 0.11 0.03", "Mg 0.30 -2.84 0.06", "Mg -0.27 2.85 0.01"], "nearest_slab_atoms_ang": ["O -2.63 -0.49 -1.86", "O 0.98 -3.65 -1.84", "H -2.84 -1.44 -1.94", "H 1.07 -4.62 -1.86", "H 2.52 2.23 -1.49", "H -0.75 5.30 -1.49"]}, "heaped": {"shape": "three-dimensional", "raised_atoms": 3, "distances_between_neighbours_ang": [2.92, 2.93, 2.94, 3.04, 3.09, 3.21], "each_atom's_nearest_in_the_slab_ang": ["H 3.05, H 3.12", "H 4.43", "H 2.98", "O 2.16, O 2.26, H 2.47"], "heights_over_the_clean_slab's_highest_atom_but_H_ang": [3.21, 3.94, 2.45, 0.97], "largest_move_of_a_slab_atom_but_H_ang": 0.27, "bader_charge_e": 0.38, "atoms'_Hirshfeld_moments_muB": [0.0, 0.0, 0.0, 0.0], "moment_of_the_cell_muB": 0.0, "highest_filled_and_lowest_empty_level_on_the_mesh_from_the_vacuum_eV": [-4.05, -2.58], "binding_within_the_cluster_lifted_off_and_frozen_eV": 1.71, "binding_of_that_frozen_cluster_to_the_slab_eV": 1.01, "distance_to_its_periodic_image_ang": 10.3, "atoms_from_its_middle_ang": ["Mg -0.40 1.72 0.57", "Mg 0.95 -0.76 1.29", "Mg -1.57 -0.86 -0.19", "Mg 1.02 -0.09 -1.67"], "nearest_slab_atoms_ang": ["O 2.12 -1.42 -2.97", "O 1.76 1.82 -2.63", "H 1.49 2.33 -1.84", "H 3.05 -1.46 -2.68", "H -1.57 1.32 -2.22"]}}, "states_in_HSE06+D3(BJ)": {"flat": {"moment_of_the_cell_muB": 0.0, "highest_filled_and_lowest_empty_level_on_the_mesh_from_the_vacuum_eV": [-3.61, -2.46]}, "heaped": {"moment_of_the_cell_muB": 0.0, "highest_filled_and_lowest_empty_level_on_the_mesh_from_the_vacuum_eV": [-4.2, -2.39]}, "clean slab": {"band_edges_from_the_vacuum_on_a_2x2_mesh_through_Gamma_eV": [-9.17, -1.4]}, "D3's_part_of_heaped_less_flat_which_can_jump_with_coordination_eV": 0.19}, "lone_adatom": {"binding_against_the_free_atom_eV": {"r²SCAN+rVV10": 0.19, "PBEsol": 0.19, "rev-vdW-DF2": 0.16, "HSE06+D3(BJ)": 0.31}, "in_r²SCAN+rVV10": {"each_atom's_nearest_in_the_slab_ang": ["O 2.32"], "heights_over_the_clean_slab's_highest_atom_but_H_ang": [1.35], "largest_move_of_a_slab_atom_but_H_ang": 0.27, "bader_charge_e": 0.21, "atoms'_Hirshfeld_moments_muB": [0.0], "moment_of_the_cell_muB": 0.0, "highest_filled_and_lowest_empty_level_on_the_mesh_from_the_vacuum_eV": [-4.19, -1.7]}}, "free_atom's_unpaired_electrons": {"r²SCAN+rVV10": 0.0, "PBEsol": 0.0, "rev-vdW-DF2": 0.0, "HSE06+D3(BJ)": 0.0}, "bulk_metal_cohesive_energy_eV": {"r²SCAN+rVV10": 1.82, "PBEsol": 1.72, "rev-vdW-DF2": 1.37}, "clean_slab_in_r²SCAN+rVV10": {"band_edges_from_the_vacuum_on_a_2x2_mesh_through_Gamma_eV": [-8.31, -1.59]}, "other_runs": "Those of the lone adatom, the clean slab and the other references are in this pair's record of two atoms, and each smaller cluster's in its own.", "notes_on_the_results": {"doubts": ["Under the flat cluster of 3, a slab atom over 4.5 Å away moved by 1.4 Å, so its energy may include a change of the surface itself.", "Under the heaped cluster of 3, a slab atom over 4.5 Å away moved by 1.5 Å, so its energy may include a change of the surface itself.", "Under the flat cluster, a slab atom over 4.5 Å away moved by 1.5 Å, so its energy may include a change of the surface itself.", "The program questioned the state or energy of the flat cluster in HSE06+D3(BJ) (dispersion_reference_change)."]}, "run_times": ["relaxations with a learned potential, and not DFT, 5 runs (116 atoms): 1 to 38 s each on one shared H100.", "search for a cluster's structures on the learned potential PET-MAD-S v1.6.0 (116 atoms): 1,227 s on 8 vCPUs (AMD EPYC).", "search for a cluster's structures on the learned potential PET-OMat-S v1.0.0 (116 atoms): 1,336 s on 8 vCPUs (AMD EPYC).", "r²SCAN+rVV10 points of a first look at a cluster, in the DFT code, 8 runs (116 atoms): 122 to 352 s each on 8 vCPUs (AMD EPYC, AMD EPYC 9755, Intel Xeon).", "r²SCAN+rVV10 points of a first look at a cluster (first steps chosen on PET-OMat-S v1.0.0, corrected to them), in the DFT code, 5 runs (116 atoms): 195 to 511 s each on 8 vCPUs (AMD EPYC, AMD EPYC 9755, Intel Xeon).", "r²SCAN+rVV10 points of a first look at a cluster (first steps chosen on PET-MAD-S v1.6.0, corrected to them), in the DFT code, 6 runs (116 atoms): 136 to 353 s each on 8 vCPUs (AMD EPYC, AMD EPYC 9755, Intel Xeon).", "r²SCAN+rVV10 points that relax a cluster, in the DFT code, 7 runs (116 atoms): 73 to 292 s each on 8 vCPUs (AMD EPYC, Intel Xeon).", "r²SCAN+rVV10 points that relax a cluster (first steps chosen on PET-MAD-S v1.6.0, corrected to them), in the DFT code (116 atoms): 552 s on 8 vCPUs (Intel Xeon).", "r²SCAN+rVV10 points that relax a cluster, with the search for lower states, in the DFT code, 3 runs (116 atoms): 217 to 1,360 s each on 16 vCPUs (AMD EPYC, Intel Xeon).", "PBEsol points that relax a cluster, with the search for lower states, in the DFT code, 2 runs (116 atoms): 194 to 1,240 s each on 16 vCPUs (Intel Xeon).", "rev-vdW-DF2 points that relax a cluster, with the search for lower states, in the DFT code, 2 runs (116 atoms): 169 to 978 s each on 16 vCPUs (AMD EPYC, Intel Xeon).", "HSE06+D3(BJ) single point of a cluster on its slab, with the search for lower states, in the DFT code, 2 runs (116 atoms): 51 to 77 s each on one H100.", "r²SCAN+rVV10 single points of a cluster lifted off its slab, with the search for lower states, in the DFT code, 2 runs (4 atoms): 109 to 164 s each on 8 vCPUs (AMD EPYC 9755)."]}